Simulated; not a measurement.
{"formula": "Rb4EuI6", "space_group": "R-3c", "property": "effective masses", "method": {"name": "r²SCAN+rVV10 without spin–orbit coupling or phonons, as the bare bands' conductivity masses, averaged over each edge's carriers at 300 K", "program": "The DFT code and BoltzTraP2 26.3.1"}, "notes": ["A carrier's mass is the harmonic mean over directions.", "The distance to the next band is the least at one k-point, among the states within 0.1 eV of the edge.", "A density-of-states mass is that of one band with both spins which would hold as many carriers.", "Spin–orbit coupling on its heavy atoms can change the masses markedly.", "The moments are held in their order, which a real crystal may have lost at 300 K. Another order, even of nearly the same energy, can halve or double a heavy mass.", "Values are capped at 50 mₑ. A heavier mass is only rough, and the interpolation's noise can make it far too light.", "r²SCAN+rVV10 puts europium's filled 4f states too high, so the holes here may be theirs where a real crystal's aren't.", "Coordinates of k are in the reciprocal axes of the conventional cell.", "The remaining notes are on the crystal's structure and ground state.", "r²SCAN can make the volume of a compound of divalent Eu 5% too small.", "r²SCAN puts europium's filled 4f states too high, so the real gap may be much wider than r²SCAN's.", "With spin–orbit coupling a gap in r²SCAN+rVV10 is usually too narrow, so it needn't be nearer the real one than the gap without.", "r²SCAN+rVV10 can choose the wrong magnetic order, or give one to a crystal that really has none."], "caution": "Some of these results are doubtful; see the notes after them.", "structure": {"cell": {"a": 14.139, "c": 17.442}, "sites": [["Rb", "6a", 0, 0, 0.25], ["Rb", "18e", 0.3833, 0, 0.25], ["Eu", "6b", 0, 0, 0], ["I", "36f", 0.0342, 0.2, 0.3929]], "relaxed_in": "r²SCAN+rVV10", "starting_structure": "a guess, made by putting other elements into another crystal's structure, and relaxing or resizing it with learned potentials"}, "values": {"electron_mass_mₑ": 0.37, "electron_masses_by_direction_mₑ": {"in the ab plane": 0.41, "along c": 0.3}, "electron_density_of_states_mass_mₑ": 0.24, "effective_density_of_conduction_states_at_300_K_per_cm3": 2.9e+18, "conduction_bottom_at": "Γ", "distance_to_the_next_conduction_band_of_its_spin_eV": 0.31, "distance_to_the_conduction_bottom_of_the_other_spin_eV": 0.06, "hole_mass_mₑ": "over 50", "hole_masses_by_direction_mₑ": {"in the ab plane": "over 50", "along c": "over 50"}, "hole_density_of_states_mass_mₑ": 37, "effective_density_of_valence_states_at_300_K_per_cm3": 5.7e+21, "valence_top_at": "zone-boundary point k = (0, 0.5, 1)", "distance_to_the_next_valence_band_of_its_spin_eV": 0.0, "distance_to_the_valence_top_of_the_other_spin_eV": 2.83}, "ground_state": {"method": "r²SCAN+rVV10", "program": "dft", "energy_above_hull_meV_per_atom": 0, "magnetic_order": "ferromagnetic", "kind_of_order_is_decided_in_this_method": false}, "notes_on_the_results": {"notes": ["The valence band comes within 0.02 eV of its top at Γ too.", "Holes, whose edge lies at the zone-boundary point k = (0, 0.5, 1): 1100 mₑ in the ab plane and 690 along c, with a harmonic mean of 900. Their band comes within 0.02 eV of that edge at Γ, where the gap counts as direct. Their density-of-states mass, that of one band with both spins which would hold as many carriers as all their valleys do, is 37.4 mₑ. At the edge's own wavevector, the next band of its spin lies 0.01 eV lower. Among the states within 0.1 eV of the edge, that vertical distance falls to zero. The other spin's edge lies about 2.83 eV lower.", "HSE06 puts the valence top in the other spin, so the holes' masses may differ from these.", "The remaining notes are on the crystal's structure and ground state.", "The magnetic order is undecided, since the lowest states are too close to rank with confidence. The spins lie 8.7 Å or more apart and hardly couple, so they would be paramagnetic at all but the lowest temperatures.", "The ground state's band edges weren't searched for again with spin–orbit coupling, so its gap with that may be too wide."], "on_the_method": {"known_error": "We have no test on magnets or on bands as narrow as its holes', whose masses depend strongly on the functional, and whose real carriers often hop as small polarons."}}, "run_times": {"this_property": ["r²SCAN+rVV10 single point with band energies, 6 runs (22 atoms, 4×4×4 k-mesh, spin-polarised): from 2.6 min (bands at 12 k-points) to 16 min (bands at 320 k-points) on 16 vCPUs, summing to 54 min.", "BoltzTraP2, band interpolation and Boltzmann transport (22 atoms, 19 bands, 295 irreducible k-points): 6 s on 4 vCPUs (Intel Xeon).", "Together these used 14 vCPU-hours."]}}